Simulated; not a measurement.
{"series": "Wet etching by water, helped by acetic acid, with 3 further water molecules: Si(OSiH₃)₂R–OSiH₃", "what_changes": "the group R on the centre", "about": "These values are gathered from the members' own records, and the series may have further members that aren't given here. A pair of members is compared in the methods that have both. The methods disagree on it if two put it in opposite orders, each by more than any stated margin, and it's otherwise too close to tell if one is within that margin. Signs are counted likewise. A percentage is null where the mean size is within the margin. Agreement between methods doesn't show that they're right.", "quantities": [{"quantity": "the free-energy barrier at 25 °C, in kJ/mol, as the largest rise from the separate reactants, their complex or an intermediate", "methods_and_checks": ["Each cluster is a free molecule, whose name gives the bond that breaks after a dash, or as atoms 1 and 2 of its SMILES, and one step's rate isn't a film's etch rate. The functionals' values are def2-TZVPD single points by PySCF 2.15.1, in SMD water unless another continuum is named, on B3LYP-D4's structures, which a learned potential proposed, and with B3LYP-D4's vibrations. Any CCSD(T) is Psi4 1.11's DLPNO, with MP2's correction to the basis limit and ωB97M-V's solvation. The separate reactants are the cluster alone, and the etchant with its waters, each at 1 mol/L but for water, which is pure. Every method's barrier is along the path whose top is the lowest found by ωB97M-V, though it may start from a minimum beside that path, and every method's highest free energy is on that same path, which needn't be the lowest by the other methods. These calculations missed their check against measurements. ωB97M-V's barriers are 13 kJ/mol (17%) off on average for molecules in water, and order 49 of 53 clearly different pairs rightly, but its differences are about as far off as the measured ones are large. Against films' etch rates it's 27 kJ/mol (30%) off for Si, Ge and their compounds, and 44 (54%) too low for metals' oxides. It orders only 24 of 35 clear pairs of films rightly, and wrongly makes nitride faster than silica in dilute HF, and Ge slower than Si in H₂O₂.", "Water's own path also runs in such a bath, so a barrier above water's doesn't mean that this etchant slows the step."], "members": [{"member": "Si(OSiH₃)₂(OH)–OSiH₃", "note": "Associative.", "ωB97M-V": 92.2, "PBE0-D3(BJ)": 85.4, "r²SCAN-D4": 75.5, "LC-ωPBE-D3(BJ)": 88.8, "ωB97M-V in C-PCM": 92.4}, {"member": "Si(OSiH₃)₂F–OSiH₃", "note": "Associative.", "ωB97M-V": 70.7, "PBE0-D3(BJ)": 66.9, "r²SCAN-D4": 58.5, "LC-ωPBE-D3(BJ)": 66.6, "ωB97M-V in C-PCM": 78.0}, {"member": "Si(OSiH₃)₂(CH₃)–OSiH₃", "note": "Associative.", "ωB97M-V": 103.3, "PBE0-D3(BJ)": 96.2, "r²SCAN-D4": 88.5, "LC-ωPBE-D3(BJ)": 99.5, "ωB97M-V in C-PCM": 100.0}], "agreement": {"margin": 4.0, "all methods": {"on_each_member's_sign": {"agree": 3, "disagree": 0}, "on_each_pair's_order": {"agree": 3, "disagree": 0}}, "PBE0-D3(BJ) against ωB97M-V": {"on_each_member's_sign": {"agree": 3, "disagree": 0}, "on_each_pair's_order": {"agree": 3, "disagree": 0}, "mean_difference": -5.9, "mean_absolute_difference_as_percent_of_the_mean_size": 6.6, "mean_absolute_difference_in_changes_between_members_as_percent_of_their_mean_size": 10.1}, "r²SCAN-D4 against ωB97M-V": {"on_each_member's_sign": {"agree": 3, "disagree": 0}, "on_each_pair's_order": {"agree": 3, "disagree": 0}, "mean_difference": -14.6, "mean_absolute_difference_as_percent_of_the_mean_size": 16.4, "mean_absolute_difference_in_changes_between_members_as_percent_of_their_mean_size": 13.8}, "LC-ωPBE-D3(BJ) against ωB97M-V": {"on_each_member's_sign": {"agree": 3, "disagree": 0}, "on_each_pair's_order": {"agree": 3, "disagree": 0}, "mean_difference": -3.77, "mean_absolute_difference_as_percent_of_the_mean_size": 4.2, "mean_absolute_difference_in_changes_between_members_as_percent_of_their_mean_size": 2.1}, "ωB97M-V in C-PCM against ωB97M-V": {"on_each_member's_sign": {"agree": 3, "disagree": 0}, "on_each_pair's_order": {"agree": 3, "disagree": 0}, "mean_difference": 1.4, "mean_absolute_difference_as_percent_of_the_mean_size": 4.1, "mean_absolute_difference_in_changes_between_members_as_percent_of_their_mean_size": 32.5}}}, {"quantity": "the path's highest free energy above the separate reactants at 25 °C, in kJ/mol", "methods_and_checks": ["Each cluster is a free molecule, whose name gives the bond that breaks after a dash, or as atoms 1 and 2 of its SMILES, and one step's rate isn't a film's etch rate. The functionals' values are def2-TZVPD single points by PySCF 2.15.1, in SMD water unless another continuum is named, on B3LYP-D4's structures, which a learned potential proposed, and with B3LYP-D4's vibrations. Any CCSD(T) is Psi4 1.11's DLPNO, with MP2's correction to the basis limit and ωB97M-V's solvation. The separate reactants are the cluster alone, and the etchant with its waters, each at 1 mol/L but for water, which is pure. Every method's barrier is along the path whose top is the lowest found by ωB97M-V, though it may start from a minimum beside that path, and every method's highest free energy is on that same path, which needn't be the lowest by the other methods. These calculations missed their check against measurements. ωB97M-V's barriers are 13 kJ/mol (17%) off on average for molecules in water, and order 49 of 53 clearly different pairs rightly, but its differences are about as far off as the measured ones are large. Against films' etch rates it's 27 kJ/mol (30%) off for Si, Ge and their compounds, and 44 (54%) too low for metals' oxides. It orders only 24 of 35 clear pairs of films rightly, and wrongly makes nitride faster than silica in dilute HF, and Ge slower than Si in H₂O₂.", "Water's own path also runs in such a bath, so a barrier above water's doesn't mean that this etchant slows the step."], "members": [{"member": "Si(OSiH₃)₂(OH)–OSiH₃", "ωB97M-V": 92.2, "PBE0-D3(BJ)": 85.4, "r²SCAN-D4": 75.5, "LC-ωPBE-D3(BJ)": 88.8, "ωB97M-V in C-PCM": 92.4}, {"member": "Si(OSiH₃)₂F–OSiH₃", "ωB97M-V": 70.7, "PBE0-D3(BJ)": 66.9, "r²SCAN-D4": 58.5, "LC-ωPBE-D3(BJ)": 66.6, "ωB97M-V in C-PCM": 78.0}, {"member": "Si(OSiH₃)₂(CH₃)–OSiH₃", "ωB97M-V": 103.3, "PBE0-D3(BJ)": 96.2, "r²SCAN-D4": 88.5, "LC-ωPBE-D3(BJ)": 99.5, "ωB97M-V in C-PCM": 100.0}], "agreement": {"margin": 4.0, "all methods": {"on_each_member's_sign": {"agree": 3, "disagree": 0}, "on_each_pair's_order": {"agree": 3, "disagree": 0}}, "PBE0-D3(BJ) against ωB97M-V": {"on_each_member's_sign": {"agree": 3, "disagree": 0}, "on_each_pair's_order": {"agree": 3, "disagree": 0}, "mean_difference": -5.9, "mean_absolute_difference_as_percent_of_the_mean_size": 6.6, "mean_absolute_difference_in_changes_between_members_as_percent_of_their_mean_size": 10.1}, "r²SCAN-D4 against ωB97M-V": {"on_each_member's_sign": {"agree": 3, "disagree": 0}, "on_each_pair's_order": {"agree": 3, "disagree": 0}, "mean_difference": -14.6, "mean_absolute_difference_as_percent_of_the_mean_size": 16.4, "mean_absolute_difference_in_changes_between_members_as_percent_of_their_mean_size": 13.8}, "LC-ωPBE-D3(BJ) against ωB97M-V": {"on_each_member's_sign": {"agree": 3, "disagree": 0}, "on_each_pair's_order": {"agree": 3, "disagree": 0}, "mean_difference": -3.77, "mean_absolute_difference_as_percent_of_the_mean_size": 4.2, "mean_absolute_difference_in_changes_between_members_as_percent_of_their_mean_size": 2.1}, "ωB97M-V in C-PCM against ωB97M-V": {"on_each_member's_sign": {"agree": 3, "disagree": 0}, "on_each_pair's_order": {"agree": 3, "disagree": 0}, "mean_difference": 1.4, "mean_absolute_difference_as_percent_of_the_mean_size": 4.1, "mean_absolute_difference_in_changes_between_members_as_percent_of_their_mean_size": 32.5}}}]}